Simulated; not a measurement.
{"formula": "SrAl2B28", "space_group": "P1", "property": "band gap", "method": {"name": "HSE06, without phonons or spin–orbit coupling, but for the values that name the coupling", "program": "dft", "known_error": "In our tests on 150 semiconductors to which it gave 1 to 4 eV, HSE06 missed the measured gap by 0.3 eV on average, and was up to about 1 eV too narrow in ionic ones."}, "notes": ["Whether the gap is direct is left open, since the calculated cell is nearly 2 copies of a smaller one, whose bands it folds together."], "values": {"band_gap_eV": 1.43, "gap_type": null, "least_direct_gap_eV": null, "band_gap_with_spin_orbit_eV": 1.43}, "structure": {"cell": {"a": 7.274, "b": 7.278, "c": 10.983, "alpha": 103.58, "beta": 100.69, "gamma": 111.15}, "sites": [["Sr", "1a", 0.0007, 0.0016, 0.0015], ["Sr", "1a", 0.2049, 0.4662, 0.2649], ["Al", "1a", 0.5605, 0.1774, 0.6153], ["Al", "1a", 0.5871, 0.4731, 0.8855], ["Al", "1a", 0.6277, 0.7744, 0.1527], ["Al", "1a", 0.9362, 0.5206, 0.5802], ["B", "1a", 0.004, 0.864, 0.494], ["B", "1a", 0.2003, 0.5985, 0.7734], ["B", "1a", 0.2033, 0.251, 0.4364], ["B", "1a", 0.2047, 0.0905, 0.2745], ["B", "1a", 0.2051, 0.7575, 0.9335], ["B", "1a", 0.2202, 0.3606, 0.7958], ["B", "1a", 0.2214, 0.1106, 0.5482], ["B", "1a", 0.2253, 0.6162, 0.0488], ["B", "1a", 0.2329, 0.371, 0.9647], ["B", "1a", 0.2326, 0.8653, 0.2986], ["B", "1a", 0.2415, 0.8696, 0.465], ["B", "1a", 0.3505, 0.6074, 0.9261], ["B", "1a", 0.3588, 0.11, 0.4241], ["B", "1a", 0.3709, 0.2804, 0.7076], ["B", "1a", 0.373, 0.6788, 0.6789], ["B", "1a", 0.3774, 0.5194, 0.525], ["B", "1a", 0.3812, 0.0209, 0.0238], ["B", "1a", 0.3825, 0.7921, 0.2101], ["B", "1a", 0.3839, 0.1812, 0.1856], ["B", "1a", 0.4043, 0.2853, 0.0506], ["B", "1a", 0.409, 0.7864, 0.5484], ["B", "1a", 0.515, 0.5195, 0.6769], ["B", "1a", 0.5178, 0.0226, 0.1791], ["B", "1a", 0.5616, 0.1891, 0.9662], ["B", "1a", 0.5643, 0.9407, 0.719], ["B", "1a", 0.5681, 0.4436, 0.2204], ["B", "1a", 0.5715, 0.18, 0.807], ["B", "1a", 0.5725, 0.697, 0.4687], ["B", "1a", 0.5858, 0.6902, 0.3126], ["B", "1a", 0.6112, 0.7773, 0.9566], ["B", "1a", 0.6274, 0.7715, 0.7975], ["B", "1a", 0.6297, 0.0234, 0.0473], ["B", "1a", 0.634, 0.286, 0.4588], ["B", "1a", 0.6309, 0.5262, 0.5488], ["B", "1a", 0.6367, 0.2741, 0.2999], ["B", "1a", 0.6789, 0.441, 0.0904], ["B", "1a", 0.6896, 0.9474, 0.5892], ["B", "1a", 0.7935, 0.1777, 0.2169], ["B", "1a", 0.7946, 0.6863, 0.7193], ["B", "1a", 0.8219, 0.6728, 0.0613], ["B", "1a", 0.8163, 0.2829, 0.0811], ["B", "1a", 0.8185, 0.4437, 0.2433], ["B", "1a", 0.8217, 0.9487, 0.7427], ["B", "1a", 0.8276, 0.1883, 0.5559], ["B", "1a", 0.8253, 0.7878, 0.5862], ["B", "1a", 0.8412, 0.3585, 0.8388], ["B", "1a", 0.848, 0.8559, 0.345], ["B", "1a", 0.9657, 0.6011, 0.8037], ["B", "1a", 0.9645, 0.0922, 0.3029], ["B", "1a", 0.9746, 0.6011, 0.9693], ["B", "1a", 0.9752, 0.1016, 0.4708], ["B", "1a", 0.9753, 0.3525, 0.7203], ["B", "1a", 0.9804, 0.8501, 0.2223], ["B", "1a", 0.9944, 0.213, 0.8314], ["B", "1a", 0.9938, 0.3737, 0.9907], ["B", "1a", 0.9991, 0.7096, 0.3344]], "relaxed_in": "r²SCAN", "starting_structure": "a guess, made by putting other elements into another crystal's structure, and relaxing or resizing it with learned potentials"}, "ground_state": {"method": "r²SCAN", "program": "dft", "energy_above_hull_meV_per_atom": 4, "band_gap_eV": 1.0, "magnetic_order": "none"}, "notes_on_the_results": {"notes": ["Spin–orbit coupling doesn't change the gap in r²SCAN on this structure, and so is taken not to change HSE06's."]}, "run_times": {"this_property": ["HSE06 single point with band energies (62 atoms, 36 k-points, bands at 6 k-points): 2.0 min on 32 vCPUs (Intel Xeon).", "r²SCAN+SOC single point with band energies (62 atoms, 24 k-points, with a search for the band edges over many further k-points): 5.4 min on 16 vCPUs (Intel Xeon).", "Together these used 2.5 vCPU-hours.", "Of these, the runs added for a study of the band edges with spin–orbit coupling (methods run: r²SCAN+SOC) used 87 vCPU-minutes.", "A calculation may also rest on runs that weren't added for it."]}}